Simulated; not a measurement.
{"material": "Cmce Ba₂PdF₆(100) on P4₂/mnm FeGa₃(001)", "family": "junctions of semiconductors and insulators", "design": {"substrate": "FeGa3", "film": "Ba2PdF6", "fit": 1}, "method": "One abrupt interface between two stoichiometric slabs in vacuum, at 0 K, with the film strained to the substrate. Indices are on the axes of each space group's standard setting. Each crystal was relaxed beforehand in r²SCAN+rVV10 in VASP. The learned potential PET-MAD ranked its faces and endings, and with D3 chose the arrangement, and but for magnetic metals and some other magnets set the film's thinning and inner displacements and each slab's far face, which DFT holds as they are. r²SCAN+rVV10 in our DFT code (PAW, 480 eV, dipole correction) relaxed up to 6 Å on each side of the interface, and the same atoms of each slab alone, for up to three pairs of endings. The values are those of the pair with the highest work of separation less the cost of its two cuts, which is the potential's less what the bare slabs gain in DFT. Band edges are those of the unstrained bulk crystals in HSE06, plus any spin–orbit shift from r²SCAN in VASP, lined up by the atoms' potentials in each slab's middle, and followed to the interface along any field there.", "check_against_measurements": {"summary": "The valence offsets were compared with published measurements on 103 pairs, whatever face was measured, and the conduction offsets on 40, many of them derived from measured gaps. They were 0.91 and 0.93 eV off (root mean square). Half of the valence offsets were within 0.38 eV, but 19 missed by over 1 eV, and the worst by 3.9 eV. Sorted afterwards, those with a face that is said to be made neutral by a partly filled plane, or with a warning of a field, did no better than predicting no change, and those with a gap of over 6 eV were about 1.2 eV off. The work and the dipole are unchecked. About a fifth of the library was added after this comparison: most of its magnets, ordered alloys and semimetals, every crystal of over 24 atoms, and those with Pr, Nd or a noble gas.", "properties": {"valence offset": {"bar": "missed, with a mean error in a change of 0.92 eV, against a bar of 0.35 and 1.76 for predicting no change", "least_change_taken_as_resolved": "0.95 eV"}, "conduction offset": {"bar": "missed, with a mean error in a change of 0.70 eV, against a bar of 0.35 and 1.42 for predicting no change", "least_change_taken_as_resolved": "0.95 eV"}}}, "known_limit": "Our DFT code often warns that a k-mesh, which is shifted off Γ, lacks the crystal's symmetry. For 107 bulk crystals with that warning, the HSE06 gaps were within 0.1 eV of VASP's. Its effect on the slabs is untested.", "warnings": ["Nothing tests how far the two crystals would react in time, or whether this interface could be grown. Other faces, endings or oxygen contents can give very different values."], "caution": "Some of these results are doubtful; see the notes after them.", "substrate": {"formula": "FeGa3", "space_group": "P4_2/mnm", "lattice_lengths_A": [6.168, 6.168, 6.461], "face": "(001)", "cells_in_the_ending": 1, "outer_planes_before_relaxing": "Ga₂, Fe₂Ga₂ at 1.7 Å (the cut goes through a plane of Ga₄, and leaves it partly filled, with Ga₂)", "on_the_relaxed_bare_face": "each element's outermost atom lies at a depth of 0.0 Å for Ga and 1.3 Å for Fe", "hse06_gap_eV": 0.92, "r2scan_rvv10_gap_without_spin_orbit_coupling_eV": 0.58, "spin_orbit_coupling_included": true, "bare_ionisation_energy_eV": 4.7, "bare_electron_affinity_eV": 3.78}, "film": {"formula": "Ba2PdF6", "space_group": "Cmce", "lattice_lengths_A": [17.05, 6.141, 6.14], "face": "(100)", "cells_in_the_ending": 1, "outer_planes_before_relaxing": "F₂, Ba₂ at 1.5 Å, F₄ at 2.9 Å (the cut goes through a plane of F₄, and leaves it partly filled, with F₂)", "on_the_relaxed_bare_face": "each element's outermost atom lies at a depth of 0.0 Å for F, 1.2 Å for Ba and 3.9 Å for Pd", "note": "The lattice lengths are the unstrained crystal's, and the bare levels the strained film's.", "hse06_gap_eV": 4.02, "r2scan_rvv10_gap_without_spin_orbit_coupling_eV": 2.19, "spin_orbit_coupling_included": true, "bare_ionisation_energy_eV": 7.78, "bare_electron_affinity_eV": 3.76}, "fit": "1 cell of Ba₂PdF₆(100) on 1 of FeGa₃(001), with [010] along [100], in 38.0 Å² and 110 atoms; the film is strained by +0.4% and +0.4% in the plane and −0.4% along its normal", "values": {"valence_offset_eV": -2.42, "conduction_offset_eV": 0.69, "work_of_separation_J_per_m2": 0.8, "shortest_distance_across_A": 1.92, "interface_dipole_eV": 0.67, "alignment": "straddling (type I), with the lower conduction edge in FeGa₃ and the higher valence edge in FeGa₃"}, "standard_errors": {"work_of_separation_J_per_m2": 0.01, "valence_offset_eV": 0.11, "conduction_offset_eV": 0.11, "interface_dipole_eV": 0.05}, "definitions": {"valence_offset_eV": "The film's valence edge less the substrate's.", "conduction_offset_eV": "The film's conduction edge less the substrate's.", "work_of_separation_J_per_m2": "The energy to part the interface into two relaxed slabs, with the film still strained.", "shortest_distance_across_A": "The shortest distance between an atom of the substrate and one of the film.", "interface_dipole_eV": "How far joining raises the film's levels against the substrate's, from where a common vacuum level puts them.", "standard_errors": "Rough allowances for tied endings, a field in a slab, charge in r²SCAN's bands or a semimetal's gap on the k-mesh. They aren't statistical, and leave out the method's own error."}, "search": ["the learned potential PET-MAD, with D3's dispersion, relaxed 48 placings of 2 pairs of endings, and has a work of separation of 0.99 J/m² for this one", "FeGa₃ ends, before relaxing and in one cell of its face, in Ga₂, Fe₂Ga₂ at 1.7 Å (the cut goes through a plane of Ga₄, and leaves it partly filled, with Ga₂)", "Ba₂PdF₆ ends, before relaxing and in one cell of its face, in F₂, Ba₂ at 1.5 Å, F₄ at 2.9 Å (the cut goes through a plane of F₄, and leaves it partly filled, with F₂)"], "other_endings": ["in the same DFT with FeGa₃ ending in another arrangement of the same planes, which ranks 0.01 J/m² behind: valence offset −2.20 eV, conduction offset +0.91 eV, dipole +0.77 eV and work of separation 0.83 J/m², with a bare ionisation energy of 4.82 eV for FeGa₃ and F–Ga nearest across (its joined cell's furthest atom, of Ba, moved 0.96 Å; less sure, for next to no gap in the joined cell and states deep in a bare slab's gap)", "another pair of endings ties with the first, in this ranking or in the potential's alone, so its values could have come first"], "bonding": "shortest distance across 1.92 Å (F–Ga, the film's atom first); contacts within 1.17 times their covalent radii and 0.7 Å of both atoms' shortest: F–Ga 5.3 per nm² at 1.92 Å, Ba–Ga 5.3 per nm² at 3.63–3.64 Å", "structure": {"cell_A": [[6.168, 0.0, 0.0], [0.0, 6.168, 0.0], [0.0, 0.0, 64.0]], "symbols": "Ga Ga Fe Fe Ga Ga Ga Ga Ga Ga Fe Fe Ga Ga Ga Ga Ga Ga Fe Fe Ga Ga Ga Ga Ga Ga Fe Fe Ga Ga Ga Ga Ga Ga Fe Fe Ga Ga Ga Ga Ga Ga Fe Fe Ga Ga Ga Ga Ga Ga Fe Fe Ga Ga Ga Ga F F Ba Ba F F F F Pd Pd F F F F Ba Ba F F F F Ba Ba F F F F Pd Pd F F F F Ba Ba F F F F Ba Ba F F F F Pd Pd F F F F Ba Ba F F", "substrate_atoms": 56, "positions_from_the_learned_potential_A": [[4.3, 3.47, 7.63], [5.2, 1.05, 7.53], [5.19, 5.21, 8.85], [0.89, 0.9, 8.99], [0.48, 3.2, 8.71], [3.0, 6.12, 8.66], [0.97, 5.2, 10.42], [5.19, 0.99, 10.43], [4.06, 4.05, 10.55], [2.16, 2.09, 10.55], [4.05, 2.12, 12.12], [2.13, 4.04, 12.13], [0.0, 3.09, 12.1], [3.09, 6.16, 12.1], [2.13, 2.13, 13.66], [4.04, 4.04, 13.66], [5.21, 0.96, 13.83], [0.96, 5.21, 13.83], [5.2, 5.2, 15.36], [0.97, 0.97, 15.36], [0.0, 3.08, 15.36], [3.08, 0.0, 15.36], [0.96, 5.21, 16.89], [5.21, 0.96, 16.89], [4.04, 4.04, 17.06], [2.13, 2.13, 17.06], [4.05, 2.12, 18.59], [2.12, 4.05, 18.59], [0.0, 3.08, 18.59], [3.08, 0.0, 18.59], [2.13, 2.13, 20.12], [4.04, 4.04, 20.12], [5.21, 0.96, 20.29], [0.96, 5.21, 20.29], [5.2, 5.2, 21.82], [0.97, 0.97, 21.82], [0.0, 3.08, 21.82], [3.08, 0.0, 21.82], [0.96, 5.21, 23.35], [5.21, 0.96, 23.35], [4.04, 4.04, 23.52], [2.13, 2.13, 23.52], [4.03, 2.14, 25.04], [2.13, 4.04, 25.05], [6.17, 3.08, 25.07], [3.09, 0.0, 25.07], [2.11, 2.12, 26.63], [4.05, 4.05, 26.65], [5.16, 1.03, 26.76], [1.02, 5.17, 26.76], [5.3, 5.31, 28.2], [0.91, 0.92, 28.27], [6.08, 3.13, 28.51], [3.12, 6.09, 28.5], [6.06, 6.07, 30.21], [1.94, 1.94, 30.03], [4.63, 1.46, 56.47], [1.46, 4.64, 56.47], [6.13, 3.05, 55.26], [3.04, 6.14, 55.26], [4.02, 2.08, 53.87], [0.96, 0.97, 53.92], [2.03, 4.06, 53.85], [5.12, 5.14, 53.93], [3.03, 3.06, 52.49], [6.12, 6.14, 52.51], [2.05, 4.04, 51.09], [5.14, 5.16, 51.1], [4.02, 2.08, 51.11], [0.93, 0.96, 51.1], [6.12, 3.06, 49.78], [3.04, 6.14, 49.78], [1.53, 1.52, 48.26], [1.46, 4.6, 48.26], [4.54, 4.6, 48.26], [4.61, 1.52, 48.26], [3.03, 3.06, 46.74], [6.12, 6.14, 46.74], [0.93, 2.08, 45.42], [4.01, 0.96, 45.42], [5.13, 4.05, 45.41], [2.06, 5.15, 45.42], [6.12, 3.06, 44.01], [3.04, 6.14, 44.01], [5.14, 4.04, 42.6], [2.06, 5.16, 42.61], [0.94, 2.08, 42.61], [4.02, 0.96, 42.61], [3.04, 3.06, 41.29], [6.12, 6.14, 41.29], [4.61, 1.52, 39.77], [4.54, 4.6, 39.77], [1.46, 4.6, 39.77], [1.53, 1.52, 39.77], [6.12, 3.06, 38.25], [3.03, 6.14, 38.24], [4.03, 2.06, 36.86], [0.92, 0.94, 36.86], [2.05, 4.04, 36.87], [5.11, 5.14, 36.83], [3.06, 3.07, 35.48], [6.12, 6.13, 35.46], [2.1, 4.07, 34.03], [5.13, 5.13, 34.02], [4.04, 2.13, 34.0], [0.99, 0.99, 34.08], [0.02, 3.04, 32.92], [3.05, 0.02, 32.91], [0.9, 5.19, 31.59], [5.19, 0.9, 31.59]], "relaxed_positions_A": [[4.3, 3.47, 7.63], [5.2, 1.05, 7.53], [5.19, 5.21, 8.85], [0.89, 0.9, 8.99], [0.48, 3.2, 8.71], [3.0, 6.12, 8.66], [0.97, 5.2, 10.42], [5.19, 0.99, 10.43], [4.06, 4.05, 10.55], [2.16, 2.09, 10.55], [4.05, 2.12, 12.12], [2.13, 4.04, 12.13], [0.0, 3.09, 12.1], [3.09, 6.16, 12.1], [2.13, 2.13, 13.66], [4.04, 4.04, 13.66], [5.21, 0.96, 13.83], [0.96, 5.21, 13.83], [5.2, 5.2, 15.36], [0.97, 0.97, 15.36], [0.0, 3.08, 15.36], [3.08, 0.0, 15.36], [0.96, 5.21, 16.89], [5.21, 0.96, 16.89], [4.04, 4.04, 17.06], [2.13, 2.13, 17.06], [4.05, 2.12, 18.59], [2.12, 4.05, 18.59], [0.0, 3.08, 18.59], [3.08, 0.0, 18.59], [2.13, 2.13, 20.12], [4.04, 4.04, 20.12], [5.21, 0.96, 20.29], [0.96, 5.21, 20.29], [5.2, 5.2, 21.82], [0.97, 0.97, 21.82], [0.0, 3.08, 21.82], [3.08, 0.0, 21.82], [0.96, 5.21, 23.35], [5.21, 0.96, 23.35], [4.04, 4.04, 23.52], [2.13, 2.13, 23.52], [4.04, 2.13, 25.04], [2.13, 4.04, 25.04], [6.17, 3.08, 25.06], [3.08, 0.0, 25.06], [2.11, 2.11, 26.6], [4.04, 4.04, 26.62], [5.16, 1.0, 26.72], [1.0, 5.16, 26.72], [5.31, 5.31, 28.19], [0.91, 0.91, 28.29], [6.06, 3.12, 28.47], [3.12, 6.07, 28.47], [6.04, 6.04, 30.22], [1.93, 1.93, 30.05], [4.6, 1.41, 56.44], [1.43, 4.59, 56.45], [6.09, 3.01, 55.24], [3.01, 6.09, 55.23], [3.99, 2.03, 53.84], [0.92, 0.93, 53.9], [2.0, 4.01, 53.82], [5.09, 5.09, 53.9], [3.0, 3.02, 52.46], [6.09, 6.09, 52.49], [2.02, 3.99, 51.07], [5.11, 5.11, 51.07], [3.99, 2.03, 51.08], [0.9, 0.92, 51.07], [6.08, 3.01, 49.75], [3.0, 6.1, 49.75], [1.49, 1.47, 48.23], [1.43, 4.56, 48.23], [4.51, 4.56, 48.23], [4.57, 1.47, 48.23], [3.0, 3.01, 46.71], [6.08, 6.1, 46.71], [0.9, 2.03, 45.39], [3.98, 0.92, 45.39], [5.09, 4.0, 45.38], [2.02, 5.11, 45.39], [6.08, 3.02, 43.99], [3.0, 6.09, 43.98], [5.1, 3.99, 42.57], [2.02, 5.11, 42.58], [0.91, 2.03, 42.59], [3.98, 0.92, 42.58], [3.0, 3.01, 41.26], [6.09, 6.1, 41.26], [4.58, 1.47, 39.74], [4.51, 4.56, 39.74], [1.43, 4.56, 39.74], [1.49, 1.47, 39.74], [6.08, 3.01, 38.22], [3.0, 6.1, 38.22], [4.0, 2.01, 36.88], [0.9, 0.92, 36.89], [2.01, 4.0, 36.89], [5.06, 5.07, 36.85], [3.0, 3.01, 35.48], [6.08, 6.08, 35.45], [2.01, 3.99, 34.03], [5.04, 5.05, 34.0], [3.97, 2.02, 34.01], [0.97, 0.97, 34.04], [-0.08, 2.99, 32.89], [2.99, -0.08, 32.88], [0.85, 5.13, 31.6], [5.13, 0.86, 31.6]], "largest_force_eV_per_A": 0.061}, "notes_on_the_results": {"warnings": ["FeGa₃'s bare levels, and so the dipole, are those of its partly filled plane, and may be far from a real surface's. So may the line-up, where the crystals hardly bond.", "Ba₂PdF₆'s bare levels, and so the dipole, are those of its partly filled plane, and may be far from a real surface's. So may the line-up, where the crystals hardly bond.", "The joined cell has next to no gap in r²SCAN, so the offsets depend on how the states there are filled.", "The joined cell has rearranged, moving an atom of Ga in FeGa₃ by 1.4 Å, and another search could end elsewhere."]}, "run_times": ["structure search with the learned potential PET-MAD and D3 (110 atoms): 235 s on 16 vCPUs (AMD EPYC).", "r²SCAN+rVV10 potentials and edges of a bulk crystal in our DFT code, 2 runs (16 to 18 atoms): 7 to 8 s each on 16 vCPUs (AMD EPYC).", "HSE06 band edges of a bulk crystal in our DFT code (16 atoms): 9 s on 60 vCPUs (AMD EPYC).", "HSE06 band edges of a bulk crystal in our DFT code (18 atoms): 13 s on 16 vCPUs (AMD EPYC).", "r²SCAN+rVV10 relaxation of a slab in our DFT code, 5 runs (54 to 110 atoms): 110 to 2,062 s each on 16 vCPUs (Intel Xeon).", "r²SCAN+rVV10 single point of a slab in our DFT code, 5 runs (54 to 110 atoms): 46 to 391 s each on 16 vCPUs (Intel Xeon)."]}